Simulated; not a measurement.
{"material": "amorphous GeO₂ on Ge(001), slab 1 of 3", "what": "A dielectric film's permittivity, and the inverse capacitance of its ideal interface, calculated in r²SCAN+rVV10", "check_against_measurements": "Neither the interface capacitance nor the permittivity was checked against measurements on such a channel. On six capacitors the same method's interface capacitance failed its check, doing worse than guessing. So it is only this model interface's, and shouldn't be taken for a real device's.", "starting_cell": "A slab has 20 Å of the channel, at r²SCAN's lattice from VASP, under 16 Å of the insulator, in a cell of 65 Å² with vacuum on both sides. Hydrogen closes the channel's back, and one of its deep planes is held. The film is one small network of tetrahedra, which stands in for the glass but repeats with the cell. Its own bonds all join a cation to an anion, hydrogen closes its top, and the interface is abrupt, with no interlayer. By our own rule, the channel's 8 cut bonds go to the film's anions. 16 networks were annealed by switching bonds under a model of springs. The learned potential PET-MAD relaxed 12 of low energy, of which 12 kept their bonds. r²SCAN in our DFT code (PAW, 500 eV) relaxed the lowest 3 of those to 0.04 eV/Å. The runs that made it aren't among those below.", "relaxation": "r²SCAN+rVV10 in our DFT code relaxed that cell again, to 0.01 eV/Å, on r²SCAN's lattice, at which it leaves the channel in slight tension (about 0.6% in Ge), with no spin and with only its lowest 3 Å held. No atom moved more than 0.49 Å. It wasn't searched for unstable modes.", "warnings": ["The channel is only about 2 to 3 nm thick, so it is a quantum well and not a wafer's inversion layer. The inverse capacitance includes the carriers' depth in it, and so depends on its thickness, on their sign and density, and on whether the interface holds them. In many such cells they spread through the whole well.", "The k-mesh is too coarse to resolve the subbands away from Γ, or any other valleys, and there is no spin–orbit coupling. Neither effect was tested.", "So small a cell of a glass gives only rough values."], "definitions": "The permittivity is along the film's normal. For a film of thickness t, 1/C per area is t/(ε ε₀) plus this one interface's inverse capacitance, and a capacitor's other interface adds its own. t counts from an arbitrary plane between the two sides, at the height 27.63 Å in the structure below, and each Å by which that plane is moved into the film adds 11.29/ε m²/F. A negative value only means that the film acts thinner than t. The added oxide thickness is the same quantity in Å of SiO₂. The channel's quantum capacitance is left out, and is a further term in series, which can be far larger.", "with_relaxed_ions": {"method": "r²SCAN+rVV10, on 3×3 k-points with 0.026 eV of Fermi–Dirac smearing. A charged sheet over the film draws in 3×10¹² holes per cm², and the values come from a straight line through the potential's change in the film. The ions relax in its field, at 0 K, with the film free along its normal and in shear but clamped in its plane. Constant forces cancel those that the first relaxation left.", "program": "Our DFT code (PAW, 500 eV)", "known_error": "The inverse capacitance depends on the model by several m²/F. Two of CaF₂ on Si(111), with 20 and 30 Å of Si, differ by 3.2. Four of SiO₂ on Si(001), with different bonding, were nearly 5 apart in a trial, which missed our bar of 2.9. The permittivity's error is unknown here. In thicker, unstrained crystalline films on metals it was a median of 4% from measurements, but four of five above 30 were 18 to 110% too high.", "warnings": ["Some of these results are doubtful; see the notes after them."], "why_null": "The film is too thin or uneven for one permittivity, which varies by 4% in its middle.", "errors_from_the_lines_bend_and_any_leak_alone": {"permittivity": 0.2, "inverse_capacitance_m2_per_F": 0.7}, "static_permittivity": null, "inverse_interface_capacitance_m2_per_F": 2.0, "added_oxide_thickness_A": 0.7, "notes_on_the_results": {"warnings": ["The gate stack's results may be inaccurate because the permittivity varies by 4.0% near the middle of the film. Use a thicker film of one material."]}}, "with_frozen_ions": {"method": "r²SCAN+rVV10, on 3×3 k-points with 0.026 eV of Fermi–Dirac smearing. A charged sheet over the film draws in 3×10¹² holes per cm², and the values come from a straight line through the potential's change in the film. The ions are frozen.", "program": "Our DFT code (PAW, 500 eV)", "known_error": "The inverse capacitance depends on the model by several m²/F. Two of CaF₂ on Si(111), with 20 and 30 Å of Si, differ by 3.2. Four of SiO₂ on Si(001), with different bonding, were nearly 5 apart in a trial, which missed our bar of 2.9. The permittivity's error is unknown here. In thicker, unstrained crystalline films on metals it was 5% too high on average.", "warnings": ["Some of these results are doubtful; see the notes after them."], "why_null": "The film is too thin or uneven for one permittivity, which varies by 7% in its middle. The inverse capacitance's own estimated error is 2.6 m²/F.", "errors_from_the_lines_bend_and_any_leak_alone": {"permittivity": 0.2, "inverse_capacitance_m2_per_F": 3.0}, "electronic_permittivity": null, "inverse_interface_capacitance_m2_per_F": null, "added_oxide_thickness_A": null, "notes_on_the_results": {"warnings": ["The gate stack's results may be inaccurate because the permittivity varies by 6.9% near the middle of the film. Use a thicker film of one material."]}}, "structure": {"about": "As relaxed above.", "cell_in_the_plane_A": [[8.033, 0.0], [0.0, 8.033]], "symbols": "Ge Ge Ge Ge Ge Ge Ge Ge Ge Ge Ge Ge Ge Ge Ge Ge Ge Ge Ge Ge Ge Ge Ge Ge Ge Ge Ge Ge Ge Ge Ge Ge Ge Ge Ge Ge Ge Ge Ge Ge Ge Ge Ge Ge Ge Ge Ge Ge Ge Ge Ge Ge Ge Ge Ge Ge Ge Ge Ge Ge H H H H H H H H Ge Ge Ge Ge Ge Ge Ge Ge Ge Ge Ge Ge Ge Ge Ge Ge Ge Ge Ge Ge O O O O O O O O O O O O O O O O O O O O O O O O O O O O O O O O O O O O O O O O O O H H H H", "positions_A": "0.32 4.10 27.05; 7.68 7.99 27.09; 4.33 7.93 27.01; 3.63 3.98 27.09; 0.08 6.05 25.66; 7.98 2.01 25.80; 4.00 5.95 25.67; 3.98 1.97 25.76; 2.04 6.05 24.23; 1.96 1.95 24.35; 6.05 5.98 24.32; 6.00 2.05 24.34; 2.00 3.98 22.93; 2.01 0.02 22.86; 6.02 8.04 22.96; 6.03 4.01 22.88; 8.04 3.99 21.49; 8.01 8.03 21.51; 4.04 0.02 21.50; 4.00 4.01 21.51; 8.03 6.01 20.10; 8.03 1.99 20.08; 4.01 6.03 20.11; 4.03 2.01 20.08; 2.00 6.03 18.70; 2.01 2.00 18.69; 6.02 6.01 18.70; 6.03 2.01 18.67; 2.01 4.02 17.29; 2.01 8.03 17.28; 6.02 8.02 17.28; 6.02 4.02 17.27; 8.04 4.02 15.88; 8.03 8.03 15.88; 4.02 8.03 15.87; 4.01 4.01 15.88; 8.03 6.02 14.47; 8.03 2.01 14.47; 4.01 6.02 14.47; 4.01 2.00 14.47; 2.01 6.02 13.06; 2.01 2.01 13.06; 6.02 6.02 13.06; 6.02 2.01 13.07; 2.01 4.01 11.66; 2.01 8.03 11.66; 6.02 8.03 11.66; 6.02 4.01 11.66; 0.00 4.01 10.25; 8.03 8.03 10.25; 4.02 8.03 10.25; 4.02 4.01 10.25; 8.03 6.02 8.85; 8.03 2.01 8.85; 4.02 6.02 8.85; 4.02 2.01 8.85; 2.01 6.02 7.47; 2.01 2.01 7.47; 6.02 6.02 7.47; 6.02 2.01 7.47; 2.01 4.83 6.50; 2.01 7.22 6.50; 2.01 3.21 6.50; 2.01 0.81 6.50; 6.02 4.83 6.50; 6.02 7.22 6.50; 6.02 0.81 6.50; 6.02 3.21 6.50; 1.97 5.74 31.66; 2.34 5.07 34.85; 0.45 5.04 42.05; 3.98 1.16 40.90; 6.32 1.02 42.98; 6.32 6.65 36.91; 7.07 4.86 32.02; 2.37 2.73 31.13; 0.69 2.69 33.87; 3.70 8.07 30.16; 6.06 3.67 29.29; 7.88 1.19 29.88; 6.19 7.77 32.04; 6.24 1.11 34.73; 5.03 4.03 35.90; 1.25 5.98 37.70; 7.87 3.69 39.31; 3.97 6.42 39.33; 4.64 3.46 38.88; 0.94 1.93 41.64; 7.84 6.98 37.70; 6.34 3.15 38.65; 4.00 3.94 37.32; 5.47 0.86 33.16; 5.92 7.70 35.60; 4.31 7.49 40.67; 7.89 0.69 42.22; 7.58 4.91 40.52; 5.32 1.84 41.77; 0.71 3.37 42.61; 6.42 5.03 36.23; 6.43 1.95 29.23; 7.97 1.28 34.56; 0.42 0.05 28.68; 4.99 6.85 38.00; 0.38 5.38 31.04; 3.36 7.81 28.48; 3.82 2.02 39.39; 4.49 3.97 28.62; 7.68 0.46 31.44; 5.24 7.42 30.62; 4.05 4.73 34.64; 2.44 7.29 31.08; 7.38 3.60 33.18; 1.79 5.85 33.39; 4.27 4.81 39.95; 0.67 2.29 39.94; 0.87 4.31 38.05; 1.95 2.25 32.75; 7.26 4.54 28.37; 2.54 1.28 41.86; 5.89 4.22 30.93; 3.69 1.74 30.57; 6.46 6.26 32.87; 0.98 2.52 30.08; 2.95 4.38 31.15; 5.49 2.41 35.56; 5.99 7.73 27.54; 1.97 4.05 27.72; 2.29 6.66 38.93; 1.44 3.60 35.14; 2.06 6.16 36.16; 6.49 2.00 44.13; 7.56 5.69 43.06; 1.80 5.69 41.79; 5.74 7.68 43.31"}, "run_times": ["r²SCAN+rVV10 relaxation of the stack in our DFT code (134 atoms): 512 s on 16 vCPUs (AMD EPYC).", "r²SCAN+rVV10 gating of the stack with frozen ions in our DFT code (134 atoms): 620 s on 16 vCPUs (AMD EPYC).", "r²SCAN+rVV10 gating of the stack with relaxed ions in our DFT code (134 atoms): 1,721 s on 32 vCPUs (AMD EPYC)."]}